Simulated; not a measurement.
{"property": "how strain changes a point defect's energies", "host": "α-quartz", "formula": "SiO2", "defect": "B on a site of Si paired with Ga on a site of Si", "symbol": "B_Si–Ga_Si", "method": "Plane-wave PAW DFT, in a supercell of 144 sites with one k-point away from Γ, Gaussian smearing of 0.01 eV and no symmetry, at 0 K and without vibrations, dispersion or spin–orbit coupling. Each charge starts from its own lowest site, structure and spin, which a search of many sites, rebonded shapes and random moves had found in r²SCAN and HSE06, without strain and with an older build. HSE06 relaxed the atoms to 0.005 eV/Å without strain, and to 0.01 at each strain of the series. DD-r²SCAN and r²SCAN each moved the atoms again, without strain. Each method has its own lattice and elastic constants, and its cutoff's middle is 510 eV in HSE06, 570 eV in DD-r²SCAN and 570 eV in r²SCAN. DD-r²SCAN is a dielectric-dependent global hybrid on r²SCAN, whose 41.7% of exact exchange is the inverse of r²SCAN's optical permittivity. G₀W₀ gives only the slope of the host's gap, on r²SCAN's orbitals and lattice and among 4×4×2 k-points, and warned that its gap or screening isn't converged. Each relaxed cell was searched for lower electronic states, with an open shell's net spin held. A strained one starts from the unstrained structure and magnetic order, so another form may come lower under strain. Dipoles come from the stress less the perfect supercell's, averaged over the defect's own symmetry. Charged formation energies have Kumagai and Oba's correction, with r²SCAN's static permittivity and its slope in the strain. Their dipoles take the band edge's own slope, in place of the program's estimated offset.", "known_error": "Against measurements, and as a share of their mean size, HSE06 missed the volumes of 12 dopants in Si, Ge, GaAs and diamond by 20% on average, the pressure shifts of 16 levels in Si, Ge, GaAs and InP by 19%, and the traceless dipoles of 6 defects in Si and diamond by 26%, with every clear sign right. Most of those levels' shifts are largely the band's own. No other host was checked, and so no oxide or nitride.", "definitions": "Strain and stress are positive in tension. The conventional cell's a lies along x and its b in the plane of x and y, and tensors are listed as xx, yy, zz, yz, xz and xy. The elastic dipole is minus the formation energy's slope in the strain, with the atoms' chemical potentials fixed. The relaxation volume is that energy's slope in the pressure, where 1 Å³ is 6.24 meV/GPa. It's the crystal's change of volume at a fixed number of sites. An atom's listed neighbours are only its nearest, and may leave out bonds that are over about a tenth longer. A charged defect's values depend on where its electrons go, and have the Fermi level tied to the valence band's top unless they name the conduction band. Where a strain splits either edge, dipoles and slopes take its mean, while the series takes the highest valence state and the lowest conduction one. Under biaxial strain the crystal is a film on the named plane with a free face, and under uniaxial stress a bar along the named direction with free sides, both by linear elasticity. Slopes are for the printed orientation under each equivalent plane or direction. The series takes at each sign the one that lowers the energy most, as if the defect could turn. Each charge is oriented and turned by itself, so the difference of two charges' printed slopes needn't be a level's. The values hold only for the printed form and its copies under the host's symmetry. Any form on an unlike site or along an unlike bond wasn't strained, though it can lie close in energy and have slopes of the other sign.", "notes": ["In this host relaxation volumes, and the slopes that follow from them, can depend on the supercell's size. In r²SCAN a larger supercell changed 5 of 14 tested states' relaxation volumes in this host by 12 to 26%.", "A charged state's volume from the pressure series' energies is rough in this host. A level that involves a strongly relaxed state can depend on the cell. ", "At the charge -2: In the search this pair lay above its separated parts at every Fermi level, so it isn't bound, and would last only while they can't move.", "By the search it can also take the charge 0, at which it wasn't strained.", "All the methods share a supercell and k-point that needn't have the host's symmetry. Where an unpaired electron has nearly equal orbitals to choose from, that can pick one or turn the dipole.", "In HSE06 the relaxation volume of the charge -2 is -5.0 Å³ by the energies at the two pressures, against -6.3 by the stress, so it's unsure or changes quickly with the volume."], "host_crystal": {"space_group": "P3_221", "a_b_c_Å": {"HSE06": [4.982, 4.982, 5.467], "DD-r²SCAN": [4.904, 4.904, 5.392], "r²SCAN": [4.919, 4.919, 5.416]}, "volume_per_atom_Å3": {"HSE06": 13.06, "DD-r²SCAN": 12.48, "r²SCAN": 12.61}, "bulk_modulus_GPa": {"HSE06": 32, "DD-r²SCAN": 36, "r²SCAN": 38}, "elastic_constants_in_HSE06_GPa": {"C11": 87, "C12": -3, "C13": 7, "C14": 20, "C24": -20, "C33": 94, "C44": 55, "C56": 20, "C66": 45}, "band_gap_eV": {"HSE06": 7.7, "DD-r²SCAN": 10.63, "r²SCAN": 6.61}, "gap_under_pressure_meV_per_GPa": {"HSE06": 105.0, "DD-r²SCAN": 129.0, "r²SCAN": 93.1, "G₀W₀": 77.2}, "dipole_to_add_per_unit_charge_for_the_conduction_band_in_HSE06_eV": [3.5, 3.5, 3.0, 0.0, 0.0, 0.0]}, "states": [{"charge": -1, "net_spin_μB": 1, "structure_in_HSE06": {"point_group_within_0.04_Å": "1", "in_words": "One Ga has 4 O at 1.78 to 1.92 Å, and lies on a site of Si, which in the perfect crystal has 4 neighbours at a mean 1.61 Å. One B has 4 O at 1.43 to 1.54 Å, and lies 0.18 Å from a site of Si, which in the perfect crystal has 4 neighbours at a mean 1.61 Å. The host's other largest moves are O by 0.40 Å. The largest moments, in μB, are 0.81 on O.", "nearest_atoms_Å": ["Ga 0.49 -1.21 -0.94", "B -0.55 1.18 0.94", "O -0.93 2.36 0.22", "O -1.46 0.71 1.95", "O 0.79 1.27 1.43", "O -0.68 0.10 -0.14", "O 1.52 -1.85 0.36", "O 1.47 -0.46 -2.24", "O -0.61 -2.44 -1.65"]}, "Bader_charges_and_volumes_in_HSE06": "Ga +2.06 e and 8.7 Å³; B +2.46 e and 1.1 Å³; the perfect host's O -1.68 e and 18.2 Å³; the perfect host's Si +3.35 e and 2.7 Å³", "elastic_dipole_eV": {"HSE06": [-3.7, 2.4, -1.3, -0.9, 1.2, 1.7], "DD-r²SCAN": [-3.3, 2.9, -1.4, -1.0, 1.1, 1.4], "r²SCAN": [-3.2, 2.2, -1.7, -1.1, 1.4, 1.5]}, "relaxation_volume_Å3": {"HSE06": -4.2, "DD-r²SCAN": -2.4, "r²SCAN": -3.4}, "relaxation_volume_with_the_Fermi_level_at_the_conduction_band_Å3": {"HSE06": -21.0, "DD-r²SCAN": -23.0, "r²SCAN": -18.3}, "slopes_of_the_formation_energy": {"meV_per_%_of_biaxial_strain": {"(0 0 1)": {"HSE06": 11, "DD-r²SCAN": 2, "r²SCAN": 6}}, "meV_per_%_of_strain_under_uniaxial_stress": {"[1 0 0]": {"HSE06": 34, "DD-r²SCAN": 32, "r²SCAN": 30}, "[1 1 0]": {"HSE06": -21, "DD-r²SCAN": -25, "r²SCAN": -22}, "[0 1 0]": {"HSE06": 3, "DD-r²SCAN": -5, "r²SCAN": 0}}}}, {"charge": -2, "net_spin_μB": 0, "structure_in_HSE06": {"point_group_within_0.1_Å": "1", "in_words": "One Ga has 4 O at 1.77 to 1.84 Å, and lies 0.27 Å from a site of Si, which in the perfect crystal has 4 neighbours at a mean 1.61 Å. One B has 4 O at 1.41 to 1.50 Å, and lies on a site of Si, which in the perfect crystal has 4 neighbours at a mean 1.61 Å. The host's other largest moves are O by 0.46 Å.", "nearest_atoms_Å": ["Ga 0.46 -1.11 -0.85", "B -0.51 1.07 0.85", "O -0.58 0.18 -0.23", "O 0.86 1.24 1.42", "O -0.99 2.42 0.41", "O -1.38 0.63 1.99", "O 1.59 -1.88 0.35", "O -0.53 -2.47 -1.59", "O 1.55 -0.58 -2.23"]}, "Bader_charges_and_volumes_in_HSE06": "Ga +2.06 e and 8.6 Å³; B +2.46 e and 1.2 Å³", "elastic_dipole_eV": {"HSE06": [-3.1, 2.1, -3.1, -0.9, -0.8, 0.8], "DD-r²SCAN": [-3.0, 2.2, -3.4, -0.9, -0.8, 0.9], "r²SCAN": [-2.7, 2.0, -3.3, -0.9, -0.7, 0.8]}, "relaxation_volume_Å3": {"HSE06": -6.3, "DD-r²SCAN": -5.5, "r²SCAN": -5.0}, "relaxation_volume_with_the_Fermi_level_at_the_conduction_band_Å3": {"HSE06": -39.9, "DD-r²SCAN": -46.9, "r²SCAN": -34.8}, "slopes_of_the_formation_energy": {"meV_per_%_of_biaxial_strain": {"(0 0 1)": {"HSE06": 6, "DD-r²SCAN": 3, "r²SCAN": 0}}, "meV_per_%_of_strain_under_uniaxial_stress": {"[1 0 0]": {"HSE06": 27, "DD-r²SCAN": 27, "r²SCAN": 24}, "[1 1 0]": {"HSE06": -20, "DD-r²SCAN": -23, "r²SCAN": -22}, "[0 1 0]": {"HSE06": 1, "DD-r²SCAN": 0, "r²SCAN": -2}}}}], "levels": [{"transition": "(-1/-2)", "above_the_valence_band_eV": {"HSE06": 3.64, "DD-r²SCAN": 5.53, "r²SCAN": 2.81}, "growth_of_its_distance_from_the_valence_band_meV_per_GPa": {"HSE06": -13, "DD-r²SCAN": -20, "r²SCAN": -10}, "growth_of_its_distance_from_the_conduction_band_meV_per_GPa": {"HSE06": 118, "DD-r²SCAN": 149, "r²SCAN": 103}}], "agreement_of_the_methods": "Each of the defect's volumes and slopes has 3 methods. Of the 11 that aren't close to zero, they agree on every sign, and their range is a median 21% of the largest size. They agree on the order of the charges' volumes.", "series_in_HSE06": {"hydrostatic_pressure": {"volume_change_%": [-1.5, 0.0, 1.5], "pressure_GPa": [0.52, 0.0, -0.45], "band_gap_eV": [7.754, 7.702, 7.649], "charge_-1": {"change_in_formation_energy_meV": [-11, 0, 9], "mean_distance_from_Ga_to_its_4_nearest_O_Å": [1.821, 1.821, 1.822], "mean_distance_from_B_to_its_4_nearest_O_Å": [1.461, 1.462, 1.462]}, "charge_-2": {"change_in_formation_energy_meV": [-18, 0, 12], "mean_distance_from_Ga_to_its_4_nearest_O_Å": [1.816, 1.816, 1.817], "mean_distance_from_B_to_its_4_nearest_O_Å": [1.474, 1.474, 1.475]}, "(-1/-2)_above_the_valence_band_eV": [3.632, 3.639, 3.643]}, "biaxial_strain_on_(0 0 1)": {"strain_%": [-2.0, -1.0, 0.0, 1.0, 2.0], "stress_GPa": [-1.82, -0.88, 0.0, 0.78, 1.53], "volume_change_per_unit_strain": 1.85, "band_gap_eV": [7.834, 7.768, 7.702, 7.633, 7.55], "rise_of_the_valence_top_beyond_its_mean_slope_meV": [-1, -1, 0, 4, 21], "charge_-1": {"change_in_formation_energy_meV": [-22, -10, 0, 5, -3], "mean_distance_from_Ga_to_its_4_nearest_O_Å": [1.82, 1.821, 1.821, 1.822, 1.822], "mean_distance_from_B_to_its_4_nearest_O_Å": [1.459, 1.46, 1.462, 1.463, 1.464]}, "charge_-2": {"change_in_formation_energy_meV": [-9, -5, 0, -1, -23], "mean_distance_from_Ga_to_its_4_nearest_O_Å": [1.814, 1.815, 1.816, 1.817, 1.818], "mean_distance_from_B_to_its_4_nearest_O_Å": [1.473, 1.474, 1.474, 1.475, 1.476]}, "(-1/-2)_above_the_valence_band_eV": [3.653, 3.645, 3.639, 3.633, 3.619]}, "uniaxial_stress_along_[1 0 0]_unless_another_is_named": {"strain_%": [-1.0, 0.0, 1.0], "stress_GPa": [-0.8, 0.0, 0.8], "volume_change_per_unit_strain": 0.89, "band_gap_eV": [7.733, 7.702, 7.657], "rise_of_the_valence_top_beyond_its_mean_slope_meV": [0, 0, 13], "charge_-1": {"direction": ["[1 0 0]", null, "[1 1 0]"], "change_in_formation_energy_meV": [-31, 0, -37], "mean_distance_from_Ga_to_its_4_nearest_O_Å": [1.821, 1.821, 1.822], "mean_distance_from_B_to_its_4_nearest_O_Å": [1.461, 1.462, 1.462]}, "charge_-2": {"direction": ["[1 0 0]", null, "[1 1 0]"], "change_in_formation_energy_meV": [-24, 0, -47], "mean_distance_from_Ga_to_its_4_nearest_O_Å": [1.816, 1.816, 1.817], "mean_distance_from_B_to_its_4_nearest_O_Å": [1.474, 1.474, 1.475]}, "(-1/-2)_above_the_valence_band_eV": [3.646, 3.639, 3.629]}}, "run_times": ["HSE06 relaxation and search for lower states of the perfect supercell, in the DFT code (144 atoms): 24 s on one H200.", "HSE06 relaxation and search for lower states, in the DFT code, 2 runs (144 atoms): 27 to 30 s each on one H100.", "HSE06 relaxations and searches for lower states under strain of the perfect supercell, in the DFT code, 2 runs (144 atoms): 36 to 37 s each on one H100.", "HSE06 relaxations and searches for lower states under strain of the perfect supercell, in the DFT code, 2 runs (144 atoms): 39 to 68 s each on one H200.", "HSE06 relaxations and searches for lower states under strain, in the DFT code, 2 runs (144 atoms): 151 to 184 s each on one H100.", "DD-r²SCAN relaxation and search for lower states of the perfect supercell, in the DFT code (144 atoms): 47 s on one H200.", "DD-r²SCAN relaxation and search for lower states, in the DFT code, 2 runs (144 atoms): 37 to 45 s each on one H100.", "r²SCAN relaxation and search for lower states of the perfect supercell, in the DFT code (144 atoms): 97 s on 8 vCPUs (AMD EPYC).", "r²SCAN relaxation and search for lower states, in the DFT code, 2 runs (144 atoms): 120 to 199 s each on 8 vCPUs (AMD EPYC 9755)."]}